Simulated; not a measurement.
{"formula": "Ra3OsO6", "space_group": "I4/m", "property": "magnetic ground state among collinear orders", "method": {"name": "r²SCAN", "program": "dft", "known_error": "On oxides and halides that come out as metals without a U in our tests, it told rightly whether a magnet has a net moment or is an antiferromagnet in 25 of 44, and gave moments to 32 of 38 that have no magnetic order."}, "notes": ["The moments are spins alone, and a site's is that within a sphere whose radius is about 0.4 of its atom's shortest bond. That holds only a third to three quarters of a 4d or 5d ion's spin.", "A label such as O1 counts that element's sites, in the structure's order.", "The values with spin–orbit coupling rest on a further run, with no atom moved and the spins started along c. All the others leave it out.", "Nearly all the compounds of Ra from which the hull is built are copies of like elements' compounds, so a missing competing phase is likelier than usual.", "Without a U, r²SCAN can turn an insulating oxide or halide with moments into a metal.", "The magnetic orders were compared without spin–orbit coupling, which is strong on Os, and can change which is lowest.", "r²SCAN can give a metal moments that are too large, or that the real one lacks, and can choose the wrong order."], "caution": "Some of these results are doubtful; see the notes after them.", "structure": {"cell": {"a": 6.221, "c": 9.203}, "sites": [["Ra", "2a", 0, 0, 0], ["Ra", "4d", 0, 0.5, 0.25], ["Os", "2b", 0, 0, 0.5], ["O", "4e", 0, 0, 0.2844], ["O", "8h", 0.2277, 0.3596, 0]], "relaxed_in": "r²SCAN", "starting_structure": "a guess, made by putting other elements into another crystal's structure, with its cell estimated from like compounds, by learned potentials and a fit to DFT's volumes"}, "values": {"magnetic_order": "antiferromagnetic", "kind_of_order_is_decided_in_this_method": true, "net_moment_μB_per_formula_unit": 0.0, "site_moments_μB": {"Os": [0.86, -0.86], "O1": [0.1, -0.1], "O2": [0.06, -0.06]}, "with_spin_orbit": {"sizes_of_spin_moments_μB": {"Os": 0.8}}, "without_it_on_the_same_k_points": {"sizes_of_spin_moments_μB": {"Os": 0.86}}, "list_of_orders": [{"order": "the ground state's order (spins opposed in none of the Os–Os pairs at 6.22 Å and all at 6.37 Å)", "energy_meV_per_magnetic_atom": -12.8}, {"order": "spins opposed in all of the Os–Os pairs at 6.22 Å and half at 6.37 Å", "energy_meV_per_magnetic_atom": -9.9}, {"order": "spins opposed in half of the Os–Os pairs at 6.22 Å and half at 6.37 Å", "energy_meV_per_magnetic_atom": -6.8}, {"order": "parallel spins", "energy_meV_per_magnetic_atom": 0}]}, "ground_state": {"method": "r²SCAN", "program": "dft", "energy_above_hull_meV_per_atom": 19}, "notes_on_the_results": {"notes": ["By their coarse meshes of k-points, the list's energies can be several meV off.", "Spins are parallel out to 6.22 Å, and opposed in all of the Os–Os pairs at 6.37 Å and in none at 8.80 Å. The spins form alternating (001) layers, 4.6 Å apart. With its spins parallel, the net moment is 2.00 μB per formula unit, which counts the spin outside the spheres too.", "This is the lowest state found from seven collinear starts. The list's distances and energies, per Os, are from rougher runs with fewer k-points, on the structure relaxed from parallel spins. With the two compared states relaxed and with the full k-points, this state lies 11.8 meV per Os below parallel spins. The list leaves out the state without moments, which lies at +460.", "The Os ions lie on a symmetry axis and, by a rough count from the net moment, may have their d level partly filled. Uniform strains that split it led to no clearly lower state, but no run started from a Jahn–Teller distortion that alternates from ion to ion. So r²SCAN could have missed a gap that needs such a distortion, or an order of the orbitals or charges.", "Spin–orbit coupling takes the ground state's density of states at the Fermi level from 0.24 to 0.09 per eV per atom."]}}